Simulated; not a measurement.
{"reaction": "MoH2Cp2 + HI → MoHCp2I + H2", "what": "Protolysis in the gas: the I of HI takes the place of H on Mo, and that leaves with its H.", "abbreviations": {"Cp": "cyclopentadienyl, C5H5"}, "about": "One reaction of two uncharged molecules in the gas. The first is a precursor for atomic layer or chemical vapour deposition, a fragment of one or the product of its earlier exchanges, and the other a co-reactant, etchant, by-product or radical that it may meet. Such reactions run where doses overlap, and are only analogues of those on a surface. The reaction was listed by rule, so the same pair may react faster in another way, and its molecules may never have been made. Each is taken as a monomer, though some, such as BH3 and many of Al's, dimerise. Formulas show which atoms are joined, and no multiple bonds.", "method": {"program": "PySCF 2.15.1, in Gaussian basis sets with density fitting. Elements beyond Kr have scalar-relativistic core potentials, and lighter ones no relativity.", "search": "The learned potential OrbMol-v2 searched each molecule's shapes, conformers and spins. It sought the path from random guesses with the bonds half made, and by drawing the free molecules together, and followed each saddle down on both sides. Isomers of one complex are taken to interconvert freely.", "structures": "The lowest few forms of each molecule and the lowest path's saddles were relaxed in ωB97X-D3(BJ), in def2-TZVP with def2-SVP on C and H. So were that path's intermediates, and the reactants' complex and the deepest one where the potential binds them by over 34 kJ/mol, in one whole spin. That functional also gave the harmonic vibrations (by finite differences), the dipoles, the Mayer bond orders and the Hirshfeld charges, whose free atoms are spherical, spin-restricted Hartree–Fock ones.", "energies": "Single points on those structures in def2-TZVPD, with no counterpoise correction. ωB97M-V is the main method, and each molecule has the spin that is lowest in it. Open shells are unrestricted, and so is a singlet saddle, pair's complex or molecule with a partly filled d shell, where ωB97X-D3(BJ) finds that lower. Those states were tested for stability only in that functional, from which the others start. The d⁰ molecules of Cr, Ru and Os were tested too, unless a doubt says otherwise, but are taken as open shells only where all four functionals prefer that by 8 kJ/mol or more, since exact exchange favours it. Other singlet molecules are restricted and untested. r²SCAN has no exact exchange, and usually puts barriers too low. Spin–orbit coupling is left out, but for the levels of free O, OH and halogen atoms, which are from separate first-order PBE0 runs in our DFT code.", "thermal_terms": "Ideal gases at 1 bar, of rigid rotors with unscaled harmonic vibrations, each in one conformer. The entropy of modes under about 100 cm⁻¹ is damped by Grimme's formula. All the methods share these terms.", "rates": "Transition-state theory from the free reactants over each saddle, with Eckart's tunnelling. That is in series with their meeting, as hard spheres 5 Å across, and with the products' parting, by detailed balance with such a meeting (or for a single product, with its falling apart at kT/h). They're forward rates, in the limit of high pressure, with any complex in a steady state. An error of 10 kJ/mol changes one eightfold at 300 °C. The shared entropies' error can be tenfold too, and isn't in the spread."}, "known_errors": ["Against measurements on small molecules, ωB97M-V missed three of our five marks. Its reaction enthalpies are off by 7 kJ/mol on average (8%) in 27 cases with no transition metal, which passed, and by 20 (24%) in 14 with one, which missed. Its 16 rates of abstraction are off threefold on average, which passed. Its 12 other rates are off twentyfold, and their changes between like cases by 106%, which missed. The worst are its only two of transition metals: Ti(NMe2)4 with NH3 is ten million times too slow, for no known reason, and Fe(CO)4 with H2, which changes spin, 20,000 times too fast. Its 20 activation energies are off by 7 kJ/mol (42%), which missed. In that order CCSD(T), which lacks that Ti case, is off by 6%, 16%, elevenfold, eightfold and 21%. Four more cases have no calculated rate. Nearly all the rates are of silanes and germanes, and none is of Mo, W, Ru, Rh or Ir, nor of an exchange between centres, a silylation, an addition to an oxo or a transfer of O.", "In 47 random cases with a rate, most of them small, a separate search from other random starts gave one over ten times higher in 1 (2%), by 300,000 times, and over ten times lower in 2.", "DFT refines only the potential's lowest saddle for a stage, unless that fails. "], "molecules": {"MoH2Cp2": {"spin": "singlet", "reacting_bonds": ["Mo–H 1.67 Å, order 0.84"], "charges_e": ["Mo +0.35"], "dipole_D": 1.38, "symmetry_number": 2}, "HI": {"spin": "singlet", "reacting_bonds": ["H–I 1.61 Å, order 0.99"], "dipole_D": 0.51, "symmetry_number": 1}, "MoHCp2I": {"spin": "singlet", "reacting_bonds": ["Mo–I 2.78 Å, order 0.86"], "charges_e": ["Mo +0.39"], "dipole_D": 5.73, "symmetry_number": 1}, "H2": {"spin": "singlet", "reacting_bonds": ["H–H 0.76 Å, order 1.00"], "dipole_D": 0.0, "symmetry_number": 2}}, "reaction_enthalpy_at_298_K_kJ_mol": {"ωB97M-V": -72.9, "PW6B95-D3(BJ)": -83.1, "PBE0-D3(BJ)": -76.3, "r²SCAN-D4": -73.8, "range": "10.2 kJ/mol, 13% of their mean size", "signs": "agree"}, "of_which_zero_point_kJ_mol": -3.5, "reaction_entropy_at_298_K_J_mol_K": -25.0, "ωB97M-V_reaction_free_energy_at_1_bar_kJ_mol": {"100 °C": -63.3, "200 °C": -60.7, "300 °C": -58.1, "400 °C": -55.7}, "paths": [{"whole_spin": "singlet", "tries": 232, "path": "The lowest found. A lower one may exist.", "stages": [{"saddle_between": "the reactants' complex and the products' complex, by descents on the potential, whose saddle is like this one", "imaginary_mode_cm-1": "603i", "enthalpy_over_the_free_reactants_at_298_K_kJ_mol": {"ωB97M-V": 71.7, "PW6B95-D3(BJ)": 57.7, "PBE0-D3(BJ)": 65.5, "r²SCAN-D4": 64.0, "range": "14.0 kJ/mol, 22% of their mean size", "signs": "agree"}, "of_which_zero_point_kJ_mol": 4.3, "entropy_at_298_K_J_mol_K": -135.3, "parting": ["Mo–H 2.41 Å, order 0.18", "H–I 2.63 Å, order 0.04"], "forming": ["Mo–I 3.54 Å, order 0.33", "H–H 0.78 Å, order 0.79"], "other_bonds_between_the_two": ["Mo–H 2.45 Å, order 0.17"], "charge_on_the_first_reactants_atoms_e": 0.57, "structure_Å": "Mo 0.00 0.00 0.00; C 1.57 0.81 -1.35; H 1.40 1.63 -2.05; C 1.42 -0.59 -1.61; H 1.12 -1.03 -2.55; C 1.83 -1.32 -0.44; H 1.80 -2.40 -0.29; C 2.25 -0.37 0.52; H 2.52 -0.62 1.54; C 2.08 0.93 -0.01; H 2.34 1.86 0.49; C -1.42 -0.73 -1.55; H -1.11 -1.14 -2.51; C -1.69 0.65 -1.28; H -1.63 1.48 -1.99; C -2.17 0.72 0.07; H -2.49 1.62 0.59; C -2.18 -0.60 0.60; H -2.39 -0.87 1.63; C -1.71 -1.50 -0.38; H -1.56 -2.57 -0.23; H -0.07 1.60 0.40; H 0.00 0.90 2.23; I 0.17 -2.47 2.53; H 0.04 0.15 2.44"}], "lowest_complexes_found": [{"what": "the reactants' complex", "enthalpy_over_the_free_reactants_at_298_K_kJ_mol": {"ωB97M-V": -27.5, "PW6B95-D3(BJ)": -31.4, "PBE0-D3(BJ)": -38.2, "r²SCAN-D4": -36.0, "range": "10.7 kJ/mol, 32% of their mean size", "signs": "agree"}, "entropy_at_298_K_J_mol_K": -132.0, "parting": ["Mo–H 1.68 Å, order 0.80", "H–I 1.66 Å, order 0.85"], "forming": ["Mo–I 4.22 Å, order 0.05", "H–H 1.64 Å, order 0.05"], "charge_on_the_first_reactants_atoms_e": 0.1}]}], "rates": {"°C": [100, 200, 300, 400], "log10_rate_constant_cm3_per_molecule_and_s": {"ωB97M-V": [-23.5, -21.2, -19.8, -18.7], "PW6B95-D3(BJ)": [-21.5, -19.7, -18.5, -17.6], "PBE0-D3(BJ)": [-22.6, -20.6, -19.2, -18.2], "r²SCAN-D4": [-22.4, -20.4, -19.1, -18.1], "range": [2.0, 1.5, 1.3, 1.1]}, "ωB97M-V_log10_chance_per_collision": [-13.9, -11.7, -10.2, -9.2], "ωB97M-V_limited_at_300_°C_by": "a saddle", "ωB97M-V_tunnelling_factor_at_the_highest_saddle": [1.3, 1.2, 1.1, 1.1]}, "run_times": ["search over shapes, conformers and spins, with the learned potential OrbMol-v2, 4 runs (2 to 23 atoms): 7 to 231 s each on 4 vCPUs (AMD EPYC, Intel Xeon).", "ωB97X-D3(BJ) relaxations and vibrations, and single points in four functionals, in PySCF, 2 runs (23 atoms): 2,501 to 6,690 s each on 8 vCPUs (AMD EPYC).", "ωB97X-D3(BJ) relaxations and vibrations, and single points in four functionals, in PySCF, 2 runs (2 atoms): 8 to 11 s each on 4 vCPUs (AMD EPYC).", "search for a reaction's path, with the learned potential OrbMol-v2, 2 runs (25 atoms): 1,393 to 1,565 s each on 16 vCPUs (AMD EPYC).", "ωB97X-D3(BJ) saddle search and vibrations, and single points in four functionals, in PySCF (25 atoms): 2,166 s on 16 vCPUs (AMD EPYC).", "ωB97X-D3(BJ) relaxation of a complex, its vibrations, and single points in four functionals, in PySCF (25 atoms): 3,046 s on 16 vCPUs (AMD EPYC)."]}